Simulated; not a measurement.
{"formula": "Cs3Rb2AtO6", "space_group": "C2/m", "property": "effective masses", "method": {"name": "r²SCAN without spin–orbit coupling or phonons, as the bare bands' conductivity masses, averaged over each edge's carriers at 300 K", "program": "The DFT code and BoltzTraP2 26.3.1"}, "notes": ["A carrier's mass is the harmonic mean over directions.", "The distance to the next band is the least at one k-point, among the states within 0.1 eV of the edge.", "Spin–orbit coupling on its heavy atoms can change the masses markedly.", "Coordinates of k are in the reciprocal axes of the conventional cell.", "The remaining notes are on the crystal's structure and ground state.", "Nearly all the compounds of At from which the hull is built are copies of like elements' compounds, so a missing competing phase is likelier than usual.", "Spin–orbit coupling, left out unless a result names it, is strong in At. In our r²SCAN tests it raised four astatides' formation energies by 0.2 eV per At atom, lowered KAtF₄'s by as much, and narrowed the astatides' gaps by up to 0.9 eV.", "The gap in r²SCAN is typically 20 to 30% too narrow, by our tests."], "caution": "Some of these results are doubtful; see the notes after them.", "structure": {"cell": {"a": 6.906, "b": 11.884, "c": 6.858, "beta": 108.8}, "sites": [["Cs", "2a", 0, 0, 0], ["Cs", "4g", 0, 0.3269, 0], ["Rb", "4h", 0, 0.1659, 0.5], ["At", "2d", 0, 0.5, 0.5], ["O", "4i", 0.3246, 0, 0.6877], ["O", "8j", 0.1799, 0.3797, 0.6771]], "relaxed_in": "r²SCAN", "starting_structure": "a guess, made by putting other elements into another crystal's structure, with its cell estimated from like compounds, by learned potentials and a fit to DFT's volumes"}, "values": {"electron_mass_mₑ": 0.79, "electron_masses_by_direction_mₑ": {"at 15° from c": 0.69, "at 15° from the normal to the bc plane": 0.8, "along b": 0.89}, "electron_density_of_states_mass_mₑ": 0.74, "effective_density_of_conduction_states_at_300_K_per_cm3": 1.6e+19, "conduction_bottom_at": "Γ", "distance_to_the_next_conduction_band_eV": 2.8, "hole_mass_mₑ": 6.3, "hole_masses_by_direction_mₑ": {"along [101]": 2.9, "along [10−1]": 11, "along b": 35}, "hole_density_of_states_mass_mₑ": 16, "effective_density_of_valence_states_at_300_K_per_cm3": 1.5e+21, "valence_top_at": "zone-boundary point k = (0, 0, 0.5)", "distance_to_the_next_valence_band_eV": 0.0}, "ground_state": {"method": "r²SCAN", "program": "dft", "energy_above_hull_meV_per_atom": 0, "magnetic_order": "none"}, "notes_on_the_results": {"notes": ["The gap of these bands, 1.58 eV, is well under HSE06's with spin–orbit coupling, 2.65, so their edges may be other states than the real ones, or have other shapes."], "on_the_method": {"known_error": "We have no test on bands as narrow as its holes', whose masses depend strongly on the functional, and whose real carriers often hop as small polarons."}}, "run_times": {"this_property": ["r²SCAN single point with band energies, 5 runs (12 atoms, 36 k-points): from 6 s (bands at 68 k-points) to 32 s (bands at 257 k-points) on 16 vCPUs, summing to 1.7 min.", "r²SCAN single point with band energies (12 atoms, 36 k-points, bands at 1 k-point): 21 s on 4 vCPUs (Intel Xeon).", "BoltzTraP2, band interpolation and Boltzmann transport (12 atoms, 6 bands, 582 irreducible k-points): 8 s on 4 vCPUs (AMD EPYC).", "Together these used 29 vCPU-minutes."]}}